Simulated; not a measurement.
{"formula": "Y9Mg3C2", "space_group": "P-3m1", "property": "orbital make-up of the electronic states", "method": {"name": "r²SCAN, with Löwdin's projections of the states", "program": "our DFT code", "known_error": "In our tests on 61 crystals, our DFT code and VASP agreed within 0.05 eV on a centre and 1 point on a share nine times in ten, but another choice of orbitals often changes a share by 10 to 60% of itself, and typically moves a centre by 0.1 eV, or by 0.3 for an early metal's d and 0.7 for a metal's p."}, "notes": ["Our DFT code projects the states on free atoms' orbitals, made orthogonal by Löwdin's method, and our own script averages over energy, so counts and shares are approximate.", "A shell's centre is the mean energy of the middle 80% of its filled states, over all its element's atoms, and its marks are the means around their 10% and 90% points. Its count includes its share of the bonds, so a formally empty shell has one too.", "Energies are from the Fermi level, and states are counted down to −17 eV. A shell may have gaps between its marks, so its centre is a mean and needn't be a level. Weight in a distant band can pull a mark far out, and the centre too.", "Densities of states are of both spins, and are converged to about 5%, except beside narrow peaks and in dips. Those at the Fermi level are averaged over about 0.1 eV, so beside a steep edge they take in its tail.", "The rest of the states lies in shells that aren't named, such as most elements' outer s, or in no orbital, as between the atoms. Most metals' empty p shells aren't projected on, so their neighbours' counts and shares take in part of that weight.", "The d shell of Y is wide enough to take in part of the neighbours' states, so its weight in the filled states and at the Fermi level can be too high."], "caution": "The crystal's structure or ground state is in some doubt; see the notes after the results.", "structure": {"cell": {"a": 7.08, "c": 8.676}, "sites": [["Y", "3e", 0.5, 0, 0], ["Y", "6i", 0.1717, 0.8283, 0.3268], ["Mg", "1a", 0, 0, 0], ["Mg", "2d", "1/3", "2/3", 0.6655], ["C", "2d", "1/3", "2/3", 0.1711]], "relaxed_in": "r²SCAN", "starting_structure": "a guess, made by putting other elements into another crystal's structure, and relaxing or resizing it with learned potentials"}, "values": {"filled_shells": {"Y 4d": {"electrons_per_atom": 2.1, "centre_eV": -1.27, "lower_mark_eV": -4.0, "upper_mark_eV": -0.2}, "C 2p": {"electrons_per_atom": 3.4, "centre_eV": -2.39, "lower_mark_eV": -3.4, "upper_mark_eV": -1.1}}, "states_at_the_fermi_level_per_eV_per_atom": 0.92, "mean_states_per_eV_per_atom_in_ranges_from_the_fermi_level": {"−1.5 to 0 eV": 0.84, "−0.3 to 0 eV": 1.04, "0 to 0.3 eV": 0.68, "0 to 1.5 eV": 0.77}, "shares_at_the_fermi_level_percent": {"Y 4d": 83, "C 2p": 1, "the rest": 17}, "states_at_the_fermi_level_per_eV_per_atom_of_its_element": {"Y 4d": 1.18, "C 2p": 0.044}}, "ground_state": {"method": "r²SCAN", "program": "our DFT code", "energy_above_hull_meV_per_atom": 2, "magnetic_order": "ferromagnetic", "kind_of_order_is_decided_in_this_method": false}, "notes_on_the_results": {"notes": ["Within 1.5 eV of the Fermi level the density of states, per eV and atom and averaged over about 0.1 eV, is highest (1.45) at −0.30 eV. It stays above half of that from −0.93 to +0.13 eV. Within 1.5 eV of the Fermi level it is lowest (0.34) at the lower end of that range.", "The remaining notes are on the crystal's structure and ground state.", "The magnetic order is undecided, since a rougher run with opposed spins, which are slight within the atomic spheres, ended near or below parallel spins and wasn't followed up. DFT often gives a metal weak moments that the real one lacks, so this one's may not be real."]}, "run_times": {"this_property": ["Our DFT code, r²SCAN single point with density of states (14 atoms, 144 k-points, 968-point k-mesh for the density of states, spin-polarised): 49 s on 16 vCPUs (AMD EPYC)."]}}